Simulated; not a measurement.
{"series": "Ions by the loss of H from SnHₙ(OH), in the gas", "what_changes": "the number of H ligands, n", "about": "These values are gathered from the members' own records, and the series may have further members that aren't given here. A pair of members is compared in the methods that have both. The methods disagree on it if two put it in opposite orders, each by more than any stated margin, and it's otherwise too close to tell if one is within that margin. Signs are counted likewise. A percentage is null where the mean size is within the margin. Agreement between methods doesn't show that they're right.", "quantities": [{"quantity": "the threshold at 0 K of dissociative attachment, with the electron on what is lost, in eV", "methods_and_checks": ["A threshold is the least energy that an electron has to bring for the parts at rest, with no barrier or resonance calculated, and a negative one means that the step gives out energy. Single points in PySCF, in a triple-zeta basis with diffuse functions (quadruple zeta for CCSD(T)), on ωB97X-D3(BJ) structures, with a shared spin–orbit shift and, unless the value is vertical, zero-point energy. A member may never have been made. Each ion has the lowest form that any start reached. Other isomers weren't searched for, and may lie lower. Thresholds of attachment aren't checked against measurements."], "members": [{"member": "e⁻ + SnH2(OH) → SnH(OH) + H⁻", "ωB97M-V": 0.74, "PBE0-D3(BJ)": 0.92, "r²SCAN-D4": 0.93, "B2GP-PLYP-D3(BJ)": 0.88, "CCSD(T)": 0.75}, {"member": "e⁻ + SnH3(OH) → SnH2(OH) + H⁻", "ωB97M-V": 2.37, "PBE0-D3(BJ)": 2.43, "r²SCAN-D4": 2.32, "B2GP-PLYP-D3(BJ)": 2.56, "CCSD(T)": 2.45}], "agreement": {"margin": 0.05, "all methods": {"on_each_member's_sign": {"agree": 2, "disagree": 0}, "on_each_pair's_order": {"agree": 1, "disagree": 0}}, "PBE0-D3(BJ) against ωB97M-V": {"on_each_member's_sign": {"agree": 2, "disagree": 0}, "on_each_pair's_order": {"agree": 1, "disagree": 0}, "mean_difference": 0.12, "mean_absolute_difference_as_percent_of_the_mean_size": 7.7, "mean_absolute_difference_in_changes_between_members_as_percent_of_their_mean_size": 7.4}, "r²SCAN-D4 against ωB97M-V": {"on_each_member's_sign": {"agree": 2, "disagree": 0}, "on_each_pair's_order": {"agree": 1, "disagree": 0}, "mean_difference": 0.07, "mean_absolute_difference_as_percent_of_the_mean_size": 7.7, "mean_absolute_difference_in_changes_between_members_as_percent_of_their_mean_size": 14.7}, "B2GP-PLYP-D3(BJ) against ωB97M-V": {"on_each_member's_sign": {"agree": 2, "disagree": 0}, "on_each_pair's_order": {"agree": 1, "disagree": 0}, "mean_difference": 0.165, "mean_absolute_difference_as_percent_of_the_mean_size": 10.6, "mean_absolute_difference_in_changes_between_members_as_percent_of_their_mean_size": 3.1}, "CCSD(T) against ωB97M-V": {"on_each_member's_sign": {"agree": 2, "disagree": 0}, "on_each_pair's_order": {"agree": 1, "disagree": 0}, "mean_difference": 0.045, "mean_absolute_difference_as_percent_of_the_mean_size": 2.9, "mean_absolute_difference_in_changes_between_members_as_percent_of_their_mean_size": 4.3}}}]}